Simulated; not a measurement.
{"material": "Fm-3m PbTe(100) on Pna2₁ CdP₂(010)", "family": "junctions of semiconductors and insulators", "design": {"substrate": "CdP2", "film": "PbTe", "fit": 1}, "method": "One abrupt interface between two stoichiometric slabs in vacuum, at 0 K, with the film strained to the substrate. Indices are on the axes of each space group's standard setting. Each crystal was relaxed beforehand in r²SCAN+rVV10 in VASP. The learned potential PET-MAD ranked its faces and endings, and with D3 chose the arrangement, and but for magnetic metals and some other magnets set the film's thinning and inner displacements and each slab's far face, which DFT holds as they are. r²SCAN+rVV10 in our DFT code (PAW, 480 eV, dipole correction) relaxed up to 6 Å on each side of the interface, and the same atoms of each slab alone, for up to three pairs of endings. The values are those of the pair with the highest work of separation less the cost of its two cuts, which is the potential's less what the bare slabs gain in DFT. Band edges are those of the unstrained bulk crystals in HSE06, plus any spin–orbit shift, lined up by the atoms' potentials in each slab's middle, and followed to the interface along any field there. The spin–orbit shifts of PbTe are HSE06's own, on that build. They're how far the whole zone's edges move, against the mean potential, when the coupling is turned on. The spin–orbit shifts of CdP₂ are from r²SCAN in VASP.", "check_against_measurements": {"summary": "The valence offsets were compared with published measurements on 103 pairs, whatever face was measured, and the conduction offsets on 40, many of them derived from measured gaps. They were 0.91 and 0.93 eV off (root mean square). Half of the valence offsets were within 0.38 eV, but 19 missed by over 1 eV, and the worst by 3.9 eV. Sorted afterwards, those with a face that is said to be made neutral by a partly filled plane, or with a warning of a field, did no better than predicting no change, and those with a gap of over 6 eV were about 1.2 eV off. The work and the dipole are unchecked. About a fifth of the library was added after this comparison: most of its magnets, ordered alloys and semimetals, every crystal of over 24 atoms, and those with Pr, Nd or a noble gas.", "properties": {"valence offset": {"bar": "missed, with a mean error in a change of 0.92 eV, against a bar of 0.35 and 1.76 for predicting no change", "least_change_taken_as_resolved": "0.95 eV"}, "conduction offset": {"bar": "missed, with a mean error in a change of 0.70 eV, against a bar of 0.35 and 1.42 for predicting no change", "least_change_taken_as_resolved": "0.95 eV"}}}, "known_limit": "Our DFT code often warns that a k-mesh, which is shifted off Γ, lacks the crystal's symmetry. For 107 bulk crystals with that warning, the HSE06 gaps were within 0.1 eV of VASP's. Its effect on the slabs is untested.", "warnings": ["Nothing tests how far the two crystals would react in time, or whether this interface could be grown. Other faces, endings or oxygen contents can give very different values."], "caution": "Some of these results are doubtful; see the notes after them.", "substrate": {"formula": "CdP2", "space_group": "Pna2_1", "lattice_lengths_A": [9.919, 5.402, 5.17], "face": "(010)", "cells_in_the_ending": 1, "outer_planes_before_relaxing": "Cd, P at 0.9 Å, P at 1.8 Å, CdP at 2.6 Å (the cut goes through a plane of P₂, and leaves it partly filled, with P)", "on_the_relaxed_bare_face": "each element's outermost atom lies at a depth of 0.0 Å for Cd and 0.3 Å for P", "hse06_gap_eV": 2.1, "r2scan_rvv10_gap_without_spin_orbit_coupling_eV": 1.6, "spin_orbit_coupling_included": true, "bare_ionisation_energy_eV": 4.51, "bare_electron_affinity_eV": 2.41}, "film": {"formula": "PbTe", "space_group": "Fm-3m", "lattice_lengths_A": [6.508, 6.508, 6.508], "face": "(100)", "cells_in_the_ending": 1, "outer_planes_before_relaxing": "PbTe, PbTe at 3.3 Å", "on_the_relaxed_bare_face": "each element's outermost atom lies at a depth of 0.0 Å for Te and 0.2 Å for Pb", "note": "The lattice lengths are the unstrained crystal's, and the bare levels the strained film's.", "hse06_gap_eV": 0.2, "r2scan_rvv10_gap_without_spin_orbit_coupling_eV": 1.03, "spin_orbit_coupling_included": true, "bare_ionisation_energy_eV": 4.66, "bare_electron_affinity_eV": 4.46}, "fit": "5 cells of PbTe(100) on 2 of CdP₂(010), with [031] along [100], in 102.6 Å² and 154 atoms; the film is strained by +0.5% and −3.6% in the plane and +0.3% along its normal", "values": {"valence_offset_eV": 0.07, "conduction_offset_eV": -1.82, "work_of_separation_J_per_m2": 0.5, "shortest_distance_across_A": 2.79, "interface_dipole_eV": 0.22, "alignment": "between types I and II, as the two valence edges are nearly level"}, "standard_errors": {}, "definitions": {"valence_offset_eV": "The film's valence edge less the substrate's.", "conduction_offset_eV": "The film's conduction edge less the substrate's.", "work_of_separation_J_per_m2": "The energy to part the interface into two relaxed slabs, with the film still strained.", "shortest_distance_across_A": "The shortest distance between an atom of the substrate and one of the film.", "interface_dipole_eV": "How far joining raises the film's levels against the substrate's, from where a common vacuum level puts them."}, "search": ["the learned potential PET-MAD, with D3's dispersion, relaxed 32 placings, and has a work of separation of 0.57 J/m² for this one", "CdP₂ ends, before relaxing and in one cell of its face, in Cd, P at 0.9 Å, P at 1.8 Å, CdP at 2.6 Å (the cut goes through a plane of P₂, and leaves it partly filled, with P)", "PbTe ends, before relaxing and in one cell of its face, in PbTe, PbTe at 3.3 Å"], "other_endings": [], "bonding": "shortest distance across 2.79 Å (Te–Cd, the film's atom first); contacts within 1.17 times their covalent radii and 0.7 Å of both atoms' shortest: Te–Cd 1.9 per nm² at 2.79–2.84 Å, Pb–P 1.0 per nm² at 2.83 Å, Pb–Cd 1.9 per nm² at 3.07–3.15 Å", "structure": {"cell_A": [[0.0, 9.919, 0.0], [-10.34, 0.0, 0.0], [0.0, 0.0, 56.0]], "symbols": "Cd P P P Cd P P Cd P P Cd P P Cd P P Cd P P Cd P P Cd P P Cd P P Cd P P Cd P P Cd P P Cd P P P Cd Cd P P P Cd P P Cd P P Cd P P Cd P P Cd P P Cd P P Cd P P Cd P P Cd P P Cd P P Cd P P Cd P P P Cd Pb Te Pb Te Pb Te Pb Te Pb Te Pb Te Pb Te Pb Te Pb Te Pb Te Pb Te Pb Te Pb Te Pb Te Pb Te Pb Te Pb Te Pb Te Pb Te Pb Te Pb Te Pb Te Pb Te Pb Te Pb Te Pb Te Pb Te Pb Te Pb Te Pb Te Pb Te Pb Te Pb Te Pb Te Pb Te", "substrate_atoms": 84, "positions_from_the_learned_potential_A": [[-5.3, 1.21, 7.26], [-2.01, 9.59, 7.68], [-3.31, 1.17, 8.74], [-0.75, 8.57, 9.14], [-2.78, 3.35, 9.91], [-4.47, 9.91, 10.19], [-4.5, 5.18, 10.3], [-2.53, 8.37, 11.02], [-0.75, 3.81, 11.36], [-3.4, 6.15, 11.91], [-5.18, 1.51, 12.16], [-1.83, 4.93, 12.87], [-1.81, 9.86, 13.09], [-5.17, 6.48, 13.77], [-3.38, 1.19, 13.99], [-0.79, 8.73, 14.63], [-2.58, 3.44, 14.85], [-4.4, 0.06, 15.54], [-4.4, 5.02, 15.79], [-2.58, 8.4, 16.47], [-0.79, 3.77, 16.7], [-3.38, 6.15, 17.33], [-5.17, 1.52, 17.55], [-1.81, 4.9, 18.24], [-1.81, 9.86, 18.49], [-5.17, 6.48, 19.17], [-3.38, 1.19, 19.4], [-0.79, 8.73, 20.03], [-2.58, 3.44, 20.26], [-4.42, 0.08, 20.94], [-4.4, 5.01, 21.17], [-2.62, 8.42, 21.86], [-0.81, 3.8, 22.11], [-3.32, 6.11, 22.7], [-5.15, 1.56, 22.99], [-1.89, 4.75, 23.74], [-1.87, 0.11, 23.74], [-5.35, 6.53, 24.15], [-3.35, 1.35, 24.82], [-0.83, 8.79, 25.16], [-4.46, 0.05, 26.16], [-2.48, 8.65, 27.05], [-0.13, 1.21, 7.26], [-7.18, 9.59, 7.68], [-8.48, 1.17, 8.74], [-5.92, 8.57, 9.14], [-7.95, 3.35, 9.91], [-9.64, 9.91, 10.19], [-9.67, 5.18, 10.3], [-7.7, 8.37, 11.02], [-5.92, 3.81, 11.36], [-8.57, 6.15, 11.91], [-0.01, 1.51, 12.16], [-7.0, 4.93, 12.87], [-6.98, 9.86, 13.09], [-10.34, 6.48, 13.77], [-8.55, 1.19, 13.99], [-5.96, 8.73, 14.63], [-7.75, 3.44, 14.85], [-9.57, 0.06, 15.54], [-9.57, 5.02, 15.79], [-7.75, 8.4, 16.47], [-5.96, 3.77, 16.7], [-8.55, 6.15, 17.33], [-10.34, 1.52, 17.55], [-6.98, 4.9, 18.24], [-6.98, 9.86, 18.49], [-10.34, 6.48, 19.17], [-8.55, 1.19, 19.4], [-5.96, 8.73, 20.03], [-7.75, 3.44, 20.26], [-9.59, 0.1, 20.95], [-9.57, 5.02, 21.16], [-7.79, 8.43, 21.85], [-5.99, 3.77, 22.1], [-8.48, 6.12, 22.68], [-10.21, 1.64, 23.05], [-7.09, 4.72, 23.72], [-7.06, 0.01, 23.84], [-0.18, 6.61, 24.1], [-8.45, 1.34, 24.96], [-6.01, 8.67, 25.26], [-9.67, 0.06, 26.23], [-7.83, 8.42, 27.02], [-8.33, 6.71, 48.56], [-5.23, 5.71, 48.74], [-5.23, 5.71, 45.59], [-8.33, 6.7, 45.47], [-8.33, 6.7, 42.2], [-5.23, 5.71, 42.2], [-5.23, 5.71, 38.93], [-8.33, 6.7, 38.93], [-8.33, 6.7, 35.67], [-5.23, 5.71, 35.67], [-5.22, 5.62, 32.25], [-8.32, 6.74, 32.35], [-8.22, 6.46, 29.24], [-5.28, 5.56, 29.1], [-4.19, 8.69, 48.56], [-1.09, 7.7, 48.74], [-1.09, 7.69, 45.59], [-4.2, 8.69, 45.47], [-4.2, 8.69, 42.2], [-1.1, 7.7, 42.2], [-1.1, 7.7, 38.93], [-4.2, 8.69, 38.93], [-4.2, 8.69, 35.67], [-1.1, 7.7, 35.67], [-1.11, 7.74, 32.45], [-4.21, 8.67, 32.49], [-4.45, 8.49, 29.48], [-1.05, 7.69, 29.22], [-6.26, 2.74, 48.56], [-3.16, 1.74, 48.74], [-3.16, 1.74, 45.59], [-6.27, 2.74, 45.47], [-6.27, 2.74, 42.2], [-3.16, 1.75, 42.2], [-3.16, 1.75, 38.93], [-6.27, 2.74, 38.93], [-6.27, 2.74, 35.67], [-3.16, 1.75, 35.67], [-3.22, 1.75, 32.31], [-6.25, 2.74, 32.51], [-5.76, 2.18, 27.49], [-3.11, 1.68, 29.13], [-2.12, 4.72, 48.56], [-9.36, 3.73, 48.74], [-9.36, 3.73, 45.59], [-2.13, 4.72, 45.47], [-2.13, 4.72, 42.2], [-9.37, 3.73, 42.2], [-9.37, 3.73, 38.93], [-2.13, 4.72, 38.93], [-2.13, 4.72, 35.67], [-9.37, 3.73, 35.67], [-9.29, 3.7, 32.25], [-2.09, 4.72, 32.3], [-2.0, 4.59, 29.2], [-9.31, 3.73, 29.05], [-0.06, 0.75, 48.56], [-7.3, 9.68, 48.74], [-7.3, 9.68, 45.59], [-0.06, 0.75, 45.47], [-0.06, 0.75, 42.2], [-7.3, 9.68, 42.2], [-7.3, 9.68, 38.93], [-0.06, 0.75, 38.93], [-0.06, 0.75, 35.67], [-7.3, 9.68, 35.67], [-7.37, 9.76, 32.52], [-0.07, 0.77, 32.44], [-0.02, 0.77, 29.0], [-7.12, 0.15, 29.29]], "relaxed_positions_A": [[-5.3, 1.21, 7.26], [-2.01, 9.59, 7.68], [-3.31, 1.17, 8.74], [-0.75, 8.57, 9.14], [-2.78, 3.35, 9.91], [-4.47, 9.91, 10.19], [-4.5, 5.18, 10.3], [-2.53, 8.37, 11.02], [-0.75, 3.81, 11.36], [-3.4, 6.15, 11.91], [-5.18, 1.51, 12.16], [-1.83, 4.93, 12.87], [-1.81, 9.86, 13.09], [-5.17, 6.48, 13.77], [-3.38, 1.19, 13.99], [-0.79, 8.73, 14.63], [-2.58, 3.44, 14.85], [-4.4, 0.06, 15.54], [-4.4, 5.02, 15.79], [-2.58, 8.4, 16.47], [-0.79, 3.77, 16.7], [-3.38, 6.15, 17.33], [-5.17, 1.52, 17.55], [-1.81, 4.9, 18.24], [-1.81, 9.86, 18.49], [-5.17, 6.48, 19.17], [-3.38, 1.19, 19.4], [-0.79, 8.73, 20.03], [-2.58, 3.44, 20.26], [-4.42, 0.07, 20.95], [-4.4, 5.01, 21.18], [-2.61, 8.41, 21.84], [-0.8, 3.78, 22.11], [-3.31, 6.1, 22.72], [-5.15, 1.53, 23.0], [-1.9, 4.71, 23.76], [-1.88, 0.11, 23.74], [-5.35, 6.47, 24.16], [-3.35, 1.35, 24.86], [-0.82, 8.76, 25.13], [-4.48, 0.03, 26.18], [-2.48, 8.6, 26.99], [-0.13, 1.21, 7.26], [-7.18, 9.59, 7.68], [-8.48, 1.17, 8.74], [-5.92, 8.57, 9.14], [-7.95, 3.35, 9.91], [-9.64, 9.91, 10.19], [-9.67, 5.18, 10.3], [-7.7, 8.37, 11.02], [-5.92, 3.81, 11.36], [-8.57, 6.15, 11.91], [-0.01, 1.51, 12.16], [-7.0, 4.93, 12.87], [-6.98, 9.86, 13.09], [-10.34, 6.48, 13.77], [-8.55, 1.19, 13.99], [-5.96, 8.73, 14.63], [-7.75, 3.44, 14.85], [-9.57, 0.06, 15.54], [-9.57, 5.02, 15.79], [-7.75, 8.4, 16.47], [-5.96, 3.77, 16.7], [-8.55, 6.15, 17.33], [-10.34, 1.52, 17.55], [-6.98, 4.9, 18.24], [-6.98, 9.86, 18.49], [-10.34, 6.48, 19.17], [-8.55, 1.19, 19.4], [-5.96, 8.73, 20.03], [-7.75, 3.44, 20.26], [-9.59, 0.09, 20.96], [-9.56, 5.02, 21.17], [-7.79, 8.41, 21.83], [-5.98, 3.75, 22.1], [-8.46, 6.1, 22.71], [-10.2, 1.62, 23.05], [-7.08, 4.68, 23.74], [-7.07, -0.02, 23.85], [-0.18, 6.55, 24.1], [-8.45, 1.33, 24.99], [-6.0, 8.64, 25.26], [-9.71, 0.06, 26.25], [-7.78, 8.57, 27.06], [-8.32, 6.74, 48.58], [-5.22, 5.74, 48.76], [-5.22, 5.74, 45.61], [-8.33, 6.74, 45.5], [-8.33, 6.74, 42.22], [-5.23, 5.75, 42.22], [-5.23, 5.75, 38.96], [-8.33, 6.74, 38.96], [-8.33, 6.74, 35.69], [-5.23, 5.75, 35.69], [-5.22, 5.64, 32.28], [-8.33, 6.76, 32.31], [-8.21, 6.46, 29.25], [-5.25, 5.6, 29.09], [-4.19, 8.72, 48.58], [-1.09, 7.73, 48.76], [-1.09, 7.73, 45.61], [-4.19, 8.72, 45.5], [-4.19, 8.72, 42.22], [-1.09, 7.73, 42.22], [-1.09, 7.73, 38.96], [-4.19, 8.72, 38.96], [-4.19, 8.72, 35.69], [-1.09, 7.73, 35.69], [-1.13, 7.75, 32.47], [-4.22, 8.69, 32.52], [-4.39, 8.56, 29.49], [-1.07, 7.7, 29.22], [-6.26, 2.77, 48.58], [-3.16, 1.78, 48.76], [-3.16, 1.78, 45.61], [-6.26, 2.77, 45.5], [-6.26, 2.77, 42.22], [-3.16, 1.78, 42.22], [-3.16, 1.78, 38.96], [-6.26, 2.77, 38.96], [-6.26, 2.77, 35.69], [-3.16, 1.78, 35.69], [-3.22, 1.77, 32.35], [-6.25, 2.76, 32.49], [-5.69, 2.2, 27.53], [-3.08, 1.69, 29.16], [-2.12, 4.75, 48.58], [-9.36, 3.76, 48.76], [-9.36, 3.76, 45.61], [-2.13, 4.75, 45.5], [-2.13, 4.75, 42.22], [-9.36, 3.76, 42.22], [-9.36, 3.76, 38.96], [-2.13, 4.75, 38.96], [-2.13, 4.75, 35.69], [-9.36, 3.76, 35.69], [-9.3, 3.7, 32.27], [-2.1, 4.74, 32.35], [-2.04, 4.62, 29.24], [-9.37, 3.76, 29.08], [-0.05, 0.79, 48.58], [-7.29, 9.71, 48.76], [-7.29, 9.71, 45.61], [-0.06, 0.78, 45.5], [-0.06, 0.79, 42.22], [-7.3, 9.71, 42.22], [-7.3, 9.71, 38.96], [-0.06, 0.79, 38.96], [-0.06, 0.79, 35.69], [-7.3, 9.71, 35.69], [-7.35, 9.77, 32.55], [-0.07, 0.79, 32.45], [-0.0, 0.76, 29.06], [-7.11, 0.22, 29.34]], "largest_force_eV_per_A": 0.075}, "notes_on_the_results": {"warnings": ["CdP₂'s bare levels, and so the dipole, are those of its partly filled plane, and may be far from a real surface's. So may the line-up, where the crystals hardly bond.", "Spin–orbit coupling may close or invert PbTe's gap, so its edges may be out by a few tenths of an eV.", "The joined cell has rearranged, moving an atom of Pb in PbTe by 1.8 Å, and another search could end elsewhere.", "The comparison with measurements had no search of the whole zone, and took every spin–orbit shift from r²SCAN, so it doesn't test how the edges of PbTe are found here."]}, "run_times": ["structure search with the learned potential PET-MAD and D3 (154 atoms): 203 s on 16 vCPUs (AMD EPYC).", "r²SCAN+rVV10 potentials and edges of a bulk crystal in our DFT code, 2 runs (2 to 12 atoms): 7 to 8 s each on 16 vCPUs (AMD EPYC, Intel Xeon).", "HSE06 band edges of a bulk crystal in our DFT code, 2 runs (2 to 12 atoms): 7 to 13 s each on 16 vCPUs (AMD EPYC).", "r²SCAN+rVV10 relaxation of a slab in our DFT code, 3 runs (70 to 154 atoms): 52 to 344 s each on 16 vCPUs (Intel Xeon).", "r²SCAN+rVV10 single point of a slab in our DFT code, 3 runs (70 to 154 atoms): 36 to 220 s each on 16 vCPUs (Intel Xeon).", "HSE06 band edges of CdP₂, at listed points and over the zone, in our DFT code (12 atoms): 26 s on 16 vCPUs (AMD EPYC).", "HSE06 band edges of PbTe, at listed points and over the zone, in our DFT code (2 atoms): 8 s on 16 vCPUs (AMD EPYC).", "HSE06 band edges of PbTe over the zone, without and with spin–orbit coupling, each started from r²SCAN, in our DFT code (2 atoms): 23 s on 16 vCPUs (Intel Xeon)."]}